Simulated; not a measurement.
{"formula": "Rb3Lu(BO3)2", "space_group": "P-3m1", "property": "orbital make-up of the electronic states", "method": {"name": "r²SCAN, with Löwdin's projections of the states", "program": "our DFT code", "known_error": "In our tests on 61 crystals, our DFT code and VASP agreed within 0.05 eV on a centre and 1 point on a share nine times in ten, but another choice of orbitals often changes a share by 10 to 60% of itself, and typically moves a centre by 0.1 eV, or by 0.3 for an early metal's d and 0.7 for a metal's p."}, "notes": ["Our DFT code projects the states on free atoms' orbitals, made orthogonal by Löwdin's method, and our own script averages over energy, so counts and shares are approximate.", "A shell's centre is the mean energy of the middle 80% of its filled states, over all its element's atoms, and its marks are the means around their 10% and 90% points. Its count includes its share of the bonds, so a formally empty shell has one too.", "What a shell has below the lowest energy that is counted, as in the 2s bands of N, O and F, is left out, so its count can be short.", "Energies are from the valence-band top, and states are counted down to −12 eV, or −17 for Rb 4p. A shell may have gaps between its marks, so its centre is a mean and needn't be a level. Weight in a distant band can pull a mark far out, and the centre too.", "The shares of the highest filled and the lowest empty state are means over any states that are degenerate with them. Those within 0.3 eV can differ, since a flatter band nearby can outweigh that state.", "The d shell of Lu is wide enough to take in part of the neighbours' states, so its weight in the filled states can be too high.", "r²SCAN puts Lu's filled 4f levels too high, so their centre is too shallow.", "These states are calculated without spin–orbit coupling, which would split Lu 4f and Rb 4p.", "The remaining notes are on the crystal's structure and ground state.", "The gap in r²SCAN is typically 20 to 30% too narrow, by our tests."], "caution": "Some of these results are doubtful; see the notes after them.", "values": {"filled_shells": {"Rb 4p": {"electrons_per_atom": 5.9, "centre_eV": -9.98, "lower_mark_eV": -10.6, "upper_mark_eV": -9.5}, "Lu 5d": {"electrons_per_atom": 1.3, "centre_eV": -3.4, "lower_mark_eV": -7.1, "upper_mark_eV": -1.3}, "Lu 4f": {"electrons_per_atom": 14.0, "centre_eV": -2.23, "lower_mark_eV": -2.4, "upper_mark_eV": -1.7}, "B 2p": {"electrons_per_atom": 1.1, "centre_eV": -4.23, "lower_mark_eV": -5.4, "upper_mark_eV": -3.5}, "O 2p": {"electrons_per_atom": 5.0, "centre_eV": -2.58, "lower_mark_eV": -5.4, "upper_mark_eV": -0.7}}, "shares_within_0.3_eV_of_the_valence_band_top_percent": {"O 2p": 96, "Lu 4f": 2, "the rest": 2}, "shares_within_0.3_eV_of_the_conduction_band_bottom_percent": {"Lu 5d": 4, "O 2p": 2, "B 2p": 2, "the rest": 92}, "shares_of_the_highest_filled_state_percent": {"O 2p": 99, "the rest": 1}, "shares_of_the_lowest_empty_state_percent": {"Lu 5d": 4, "B 2p": 2, "O 2p": 1, "the rest": 94}}, "structure": {"cell": {"a": 5.555, "c": 7.04}, "sites": [["Rb", "1a", 0, 0, 0], ["Rb", "2d", "1/3", "2/3", 0.2419], ["Lu", "1b", 0, 0, 0.5], ["B", "2d", "1/3", "2/3", 0.6841], ["O", "6i", 0.1891, 0.8109, 0.6852]], "relaxed_in": "r²SCAN", "starting_structure": "a guess, made by putting other elements into another crystal's structure, and relaxing or resizing it with learned potentials"}, "ground_state": {"method": "r²SCAN", "program": "our DFT code", "energy_above_hull_meV_per_atom": 0, "magnetic_order": "none"}, "notes_on_the_results": {"notes": ["The highest energy at which Rb 4p holds most of the states is −9.43 eV, and the next band begins 2.80 eV above that.", "The rest of the states lies in shells that aren't named, such as most elements' outer s, or in no orbital, as between the atoms. At the conduction-band bottom it is so large that the named shells are a poor description. Most metals' empty p shells aren't projected on, so their neighbours' counts and shares take in part of that weight."]}, "run_times": {"this_property": ["Our DFT code, r²SCAN single point with density of states (12 atoms, 100 k-points, 1,152-point k-mesh for the density of states): 14 s on 16 vCPUs (Intel Xeon)."]}}